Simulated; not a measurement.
{"property": "local vibrational modes of a defect", "host": "α-Al₂O₃", "formula": "Al2O3", "defect": "a vacancy of O paired with an interstitial H", "symbol": "v_O–H_i", "charge": "-1", "space_group_of_the_host": "R-3c", "series": ["Local modes of an interstitial H paired with another defect, in α-Al₂O₃", "Local modes of v_O–H_i in α-Al₂O₃, by charge", "Local modes of v_O–H_i(-1) across hosts"], "method": "Every value is calculated by DFT, and not measured, in the plane-wave PAW program VASP 6.6.1, and is in the meta-GGA r²SCAN unless it's under another method's name. The cell has 80 sites, on the lattice of r²SCAN in our DFT code, with one mean-value k-point, a cutoff of 500 eV and the PAW files Al, H_GW and O_GW_new. Its charge has a uniform background, and its forces no correction for that. Each run began with a rough one in PBEsol, from neutral atoms, whose mismatch in charge can set off a BRMIX warning there. The form and spin that it starts from were the lowest at this charge in HSE06, in a search of many sites, shapes and spins in our DFT code, on an earlier build, in which this charge is stable for some Fermi levels. That leaves out states whose carrier spreads into the host's bands. Such a search misses a lower form in about 4% of cases. r²SCAN relaxed that start, and moved the light atom (H#1) by ±0.02 Å along three axes. The other force constants began as the perfect supercell's in r²SCAN, with guessed springs for new bonds. Those that a local mode needs were then calculated, by further moves along it, until at least 95% of it lay along calculated moves. That analysis is by our own code. To compare methods, the screened hybrid HSE06 and the GGAs PBEsol and RPBE were each set to relax the defect in that cell, and to move it there along the highest of those modes, up to three (only the highest of a degenerate set), allowing for a small change in their shape. All keep that one lattice. Each method's own would change its values. A stretch's anharmonic levels solve Schrödinger's equation on r²SCAN's curve along that mode alone. That leaves out its coupling to bends, rotation and the neighbours' own motion, which matters most for H between two atoms or in a strong hydrogen bond. There is no dispersion term, spin–orbit coupling, temperature or zero-point expansion of the lattice.", "lab_check": "For modes of H, r²SCAN passed a check against 43 measured lines, mostly stretches, in Si, Ge, III–V and II–VI compounds and oxides. Taking the anharmonic fundamental where one is given, it was 3.3% off on average and 12% at worst, and its changes between defects in one host were 15% off, with the right sign in all 61 that were over 3%. Ten of those stretches have only a harmonic value, which was 5% too high on average. With the same anharmonic shifts, HSE06 was about 4% off (mostly too high), PBEsol 6% (mostly too low) and RPBE 3%. Over both H and heavier atoms, 45 isotope shifts were 4.6% off. Most of the measured lines were read in abstracts, reviews and tables, and no mode in a gap of the host's bands was among them.", "known_error": "In 95 defects in oxides, nitrides and other crystals with wide gaps, a cell of about twice this size changed local modes by 0.5% on average and 2.6% at most, but for one that relaxed otherwise. A 2×2×2 k-mesh changed those of about 120 defects by 0.2% on average and 3% at most. Harder PAW files at 950 eV changed 115 defects' modes by 0.5% on average and 7% at most. Moving every atom changed three defects' by at most 0.2%. A mode near a band's edge can count as local in one cell and not in another, and one can be missed if it's weakly localised, above all in a gap, or if it lies mostly on a displaced neighbour. Under 1,000 cm⁻¹ HSE06's values, which come from its forces, are now and then rough. ", "definitions": "A local mode here lies outside the perfect crystal's phonon bands (over 1% above their top, or in a gap and 2.5% clear of them), and has at least 30% of its kinetic energy on the light atoms and their neighbours. The defect's other atoms may have modes of their own, which are given apart, and only where they were calculated and lie over 2% above the bands. The point group is that of the atoms within about 3 Å of the defect, to 0.05 Å. Modes that it makes degenerate are given as one, at their mean, since the cell's shape and its k-points can split them, and can lower the point group too. Wavenumbers are harmonic unless they're called anharmonic, and are for each element's commonest isotope. Whether a mode shows in infrared absorption or Raman scattering isn't calculated. A light atom's force constants and own wavenumbers are with every other atom held, along its three principal axes, and aren't lines of a spectrum. Its quartiles are those of the wavenumbers among which its kinetic energy along that axis is shared once all atoms move. Inside the host's bands these are rough, since they rest mostly on the perfect crystal's force constants, and are no sharp lines. A small v is a vacancy.", "structure_in_r²SCAN": {"shape": "One H lies between the sites, with 2 Al at 1.53 to 1.77 Å. A 4-fold site of O is empty, 1.19 Å from the H.", "point_group": "C1", "atoms_Å": {"H#1": "0.000 0.000 0.000", "Al#2": "-0.186 -0.797 1.294", "Al#3": "0.152 1.761 -0.092", "O#4": "-1.925 -0.665 0.537"}, "largest_force_left_eV/Å": 0.009}, "electrons_in_r²SCAN": {"net_spin_μB": 0, "least_gap_within_one_spin_at_the_k_point_eV": 3.14, "energies_of_other_net_spins_above_it_unrelaxed_eV": {"2 μB": 2.28}}, "top_of_the_host's_phonon_bands_in_r²SCAN": "877 cm⁻¹, from the force constants of a perfect cell of 190 sites. Those lack the long-range field of the longest longitudinal optical waves, which may lie higher, or in a gap. Without that field a gap among the optical bands can also close, and a mode in it then isn't listed.", "local_modes": [{"r²SCAN_wavenumber_cm⁻¹": 2245, "degeneracy": 1, "lies": "156% above the host's phonon bands", "motion": "It mainly stretches Al#2–H#1.", "shares_of_its_kinetic_energy": {"H#1": 0.97, "Al#2": 0.02}, "moves_for_a_longest_of_1": {"H#1": "0.21 0.65 -0.73"}, "changes_of_bonds_with_those_moves": {"H#1–Al#2": 1.01, "H#1–Al#3": -0.7}, "direction_of_H#1's_move": "43° from the c axis", "isotopes_in_r²SCAN": [{"change": "D in place of H at H#1", "wavenumber_cm⁻¹": 1609, "shift_cm⁻¹": -636.0, "ratio_of_H's_to_D's": 1.395}], "anharmonic_in_r²SCAN": {"fundamental_cm⁻¹": "not given, as the stretch pulls on the neighbours too hard for one coordinate to describe it, which makes its harmonic value rough too", "change_in_Al#2–H#1_in_Å_and_energy_in_eV": ["-0.309 1.306", "-0.155 0.269", "0.000 0.000", "0.155 0.193", "0.309 0.683", "0.464 1.377"]}, "by_method_cm⁻¹": {"r²SCAN": 2245, "HSE06": 2236, "PBEsol": 2068, "RPBE": 2138}, "methods'_range_as_%_of_their_mean": 8.1}, {"r²SCAN_wavenumber_cm⁻¹": 1262, "degeneracy": 1, "lies": "44% above the host's phonon bands", "motion": "H#1 moves across its bonds to Al#2 and Al#3: a bend, or wag.", "shares_of_its_kinetic_energy": {"H#1": 0.91, "O#4": 0.03}, "moves_for_a_longest_of_1": {"H#1": "-0.81 -0.32 -0.50"}, "changes_of_bonds_with_those_moves": {"H#1–Al#2": 0.18, "H#1–Al#3": 0.38}, "direction_of_H#1's_move": "60° from the c axis", "isotopes_in_r²SCAN": [{"change": "D in place of H at H#1", "wavenumber_cm⁻¹": 939, "shift_cm⁻¹": -322.8, "ratio_of_H's_to_D's": 1.344}], "by_method_cm⁻¹": {"r²SCAN": 1262, "HSE06": 1234, "PBEsol": 1207, "RPBE": 1264}, "methods'_range_as_%_of_their_mean": 4.6}, {"r²SCAN_wavenumber_cm⁻¹": 966, "degeneracy": 1, "lies": "10% above the host's phonon bands", "shares_of_its_kinetic_energy": {"H#1": 0.75, "O#4": 0.07}, "moves_for_a_longest_of_1": {"H#1": "0.55 -0.70 -0.45", "O#4": "-0.03 -0.06 -0.03"}, "changes_of_bonds_with_those_moves": {"H#1–Al#3": 0.64}, "direction_of_H#1's_move": "64° from the c axis", "isotopes_in_r²SCAN": [{"change": "D in place of H at H#1", "no_value": "It then mixes with other modes, or no longer counts as local."}], "by_method_cm⁻¹": {"r²SCAN": 966, "HSE06": 955, "PBEsol": 941, "RPBE": 969}, "methods'_range_as_%_of_their_mean": 2.9}], "light_atoms_in_r²SCAN": [{"atom": "H#1", "neighbours_Å": {"Al#2": 1.531, "Al#3": 1.77}, "angle_between_them_°": 125, "principal_axes": [{"axis": "-0.22 -0.65 0.73", "force_constant_eV/Å²": 18.2, "own_wavenumber_cm⁻¹": 2217, "quartiles_cm⁻¹": [2240, 2240, 2240]}, {"axis": "0.81 0.30 0.51", "force_constant_eV/Å²": 5.46, "own_wavenumber_cm⁻¹": 1214, "quartiles_cm⁻¹": [1260, 1260, 1260]}, {"axis": "-0.55 0.70 0.46", "force_constant_eV/Å²": 2.9, "own_wavenumber_cm⁻¹": 885, "quartiles_cm⁻¹": [970, 970, 970]}], "harmonic_zero_point_energy_saved_by_D_meV": 77}], "bonds_by_method_Å": {"H#1–Al#2": {"r²SCAN": 1.531, "HSE06": 1.53, "PBEsol": 1.562, "RPBE": 1.547}}, "host_crystal": {"primitive_cell_Å": ["-4.7596 0.0000 0.0000", "2.3798 -4.1219 0.0000", "-2.3798 1.3740 4.3321"], "supercell_matrices": {"80 sites": [[-2, -2, 0], [-2, 0, 0], [0, 0, -2]]}}, "run_times": ["r²SCAN relaxation, force constants and local modes, in VASP, in the small cell (80 atoms): 2,065 s on 16 vCPUs (Intel Xeon).", "HSE06 relaxation and displacements, in VASP, in the small cell (80 atoms): 1,360 s on 16 vCPUs (AMD EPYC).", "PBEsol relaxation and displacements, in VASP, in the small cell (80 atoms): 442 s on 16 vCPUs (AMD EPYC).", "RPBE relaxation and displacements, in VASP, in the small cell (80 atoms): 361 s on 16 vCPUs (AMD EPYC).", "r²SCAN single point at another spin, in VASP, in the small cell (80 atoms): 94 s on 16 vCPUs (AMD EPYC)."]}